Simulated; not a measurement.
{"film": "amorphous In–Ga–Zn oxide (In:Ga:Zn = 4:1:1)", "defect": "one added Cl", "series": "Added Cl atoms in amorphous In–Ga–Zn oxide (In:Ga:Zn = 4:1:1), from site to site", "method": "Plane-wave PAW DFT in our DFT code, at the one k-point (¼, ¼, ¼) and at the film's own fixed lattice. r²SCAN found the structures, with the middle of a smooth cutoff at 330 eV in the searches and then at 540 eV. HSE06, DD-PBE0 and HISS are single points at those structures, at 510 eV. DD-PBE0 has 1/ε∞ = 0.257 of exact exchange, by the film's calculated ε∞, and HISS is a double range-separated hybrid. An even number of electrons was relaxed without spin, and then tested for a lower magnetic state in r²SCAN, but not in the hybrids. \"HSE06, relaxed\" is no single point, but has each structure converged again in HSE06. At each charge DFT relaxed starting structures about the site. Where a first round of those gave a form of the wanted sort, with an even number of electrons, a learned potential proposed more. The lowest form of that sort was taken, which needn't be the lowest in the cell. Where hops were searched, it then settled, step by step, into any lower minimum that it reaches with its charge kept, either over less than 0.2 eV or, if that minimum is no hop away, by a way no higher than its lowest hop. The film wasn't annealed about it. Only the ion Cl⁻ was searched, between the film's atoms or in the place of an O that it pushes out. The first starts lay within about 3.5 Å of the chosen O, and were followed wherever they relaxed to. A hop moves the defect by over 1.5 Å, or changes which anions are bonded to each other. It keeps its charge all the way, and in r²SCAN has a barrier back of at least 0.15 eV. Ways on which the charge leaves for a band weren't aimed at, and don't count. A move of under 2.5 Å counts only if the ion both loses a metal and gains one. Changing places with an O was hardly searched. A hop may only cross the void that it's in, and leaving that can take several times as much, so the lowest doesn't show how mobile it is. A hop's barrier is r²SCAN's highest saddle over the start, with no zero-point energy or correction for images. Where it has several, those within 0.1 eV of that one were tested too, and some lower ones, as where its prefactor is large. Its rate adds the waiting time over any of them that lengthens the wait by a quarter or more in some method. An untested one may still be the slowest. A rate is along that one way, and counts no time in any minimum but the start. A hop's end may fall further. A single hop may be undone, so these aren't the activation energies of diffusion. Climbing-image nudged elastic bands (NEBs) ran towards the likeliest neighbouring minima. A saddle was sought at each hump, and any that converged was relaxed down both sides, until saddles, or NEBs with no hump, joined the two ends, or a few rounds had run. The lowest hops found are given, with each sort of end in turn. Rates are from harmonic transition-state theory with quantum modes and no thermal expansion, times Skodje and Truhlar's tunnelling factor for a parabolic barrier. A prefactor is one saddle's rate divided by exp(−barrier/kT), so it includes the zero-point energy, which the barrier leaves out. Every method's rate has r²SCAN's prefactor, in which any other mode within 15 cm⁻¹ of zero counts as 15. The modes are the whole cell's, at the lower cutoff. Structures and charges are r²SCAN's. A way that was still unjoined after a few rounds of NEBs was dropped, unless those put it under every joined hop, in which case more were run. In, Ga and Zn count as bonded to O, F or N within 2.65, 2.35 and 2.5 Å, and to Cl within 0.35 more. Two anions are bonded within 2.1 Å, or 2.3 with Cl. A metal's count of O leaves out an added O₂. Its bond to O is broken or made if it passes that length by 0.15 Å on both sides.", "film's_making": "The film is modelled by 7 cubic, periodic and stoichiometric cells of 174 atoms, with no surface and no hydrogen of their own. A learned potential cooled each from a melt, at 10 K/ps from 1,900 to 700 K, at no pressure. 1 more of this film's cells was dropped for beginning to crystallise. r²SCAN relaxed the cells to zero pressure, though a cube keeps a shear stress of about 1 GPa, and aged them: it put a vacancy (neutral, and +2) or a proton at each O, or a hydride beside each metal atom, relaxed, undid that and relaxed again, and kept any form that was over 0.04 eV lower with no O–O or metal–metal bond. A wider search can still find lower ones. A sputtered or ALD film isn't made so, and its structure may differ.", "known_errors": "At 14 sites of seven such defects in two compositions, r²SCAN's search was repeated with about twice the starts and paths. Two, of F and Cl in an O's place, found lower starts and hadn't ended. Of the others' 14 lowest barriers, eight stayed within 0.05 eV, and six fell, by 3 to 23%, so a lower hop is often missed. Converged again in cells four times as large, in r²SCAN at the lower cutoff, 13 barriers moved by 0.06 eV (root mean square; 4% of their mean), and one of them by about 20%. Another, which moves 26 atoms, didn't converge there. At the same structures, 94 r²SCAN barriers, none of them O₂'s, differed in VASP by 0.05 eV (root mean square; 4% of their mean), and the oxide ion's by 9%. Against the RPA at the same structures, 131 barriers of F, Cl, N₂ and the oxide ion differed by 8% in r²SCAN, 4% in HSE06, 5% in DD-PBE0 and 14% in HISS (root mean squares, over their mean of 1.3 eV). These defects' prefactors weren't tested, and nor was the harmonic approximation.", "lab_check": "We know of no measured barrier or rate that is surely this defect's, so these values are unchecked.", "cell": {"atoms": "In48 Ga12 Zn12 O102", "side_Å": 13.18, "film's_density_g/cm³": 6.37}, "site": "cell 3, site 166, an O that was chosen at random, apart from its cell's others", "charges": [{"charge": "−1", "start": {"it_is": "a chloride ion", "its_anions": [{"atom": "Cl", "its_metals_(and_how_many_O_each_has)": "Zn at 2.53 Å (3 O), In at 2.68 Å (5 O), In at 2.71 Å (5 O), In at 2.93 Å (5 O)", "Bader_charge_e": -0.7}]}, "search": "21 relaxations at neighbouring places, 42 NEBs and 11 saddles, some of which may be the same", "hops": [{"hop": "Cl moves to another place", "its_move_Å": 3.1, "its_metals": {"kept": "Zn", "lost": "In3", "gained": "InZn"}, "saddles_on_the_way": 2, "film's_change": {"furthest_move": "Cl by 3.10 Å", "move_over_0.5_Å": "1 Cl, 6 O, 1 Zn and 2 In", "bonds_broken": "3 In–O, 1 Ga–O and 2 Zn–O", "bonds_made": "3 In–O and 3 Zn–O"}, "saddle": {"its_unstable_mode_moves_most": "Cl", "its_anions": [{"atom": "Cl", "its_metals_(and_how_many_O_each_has)": "Zn at 2.23 Å (4 O), Zn at 2.42 Å (4 O), In at 2.62 Å (5 O)", "Bader_charge_e": -0.66}], "atoms_within_3.5_Å_of_the_moving_Cl_xyz": "Cl 0.00 0.00 0.00; Zn 0.62 -0.86 -1.97; Zn -1.46 -0.69 1.80; In 1.74 0.61 1.86; O -0.28 0.73 2.60; O -1.39 -0.78 -2.25; O 1.59 2.37 0.52; O 2.50 -0.27 -1.87; O 1.67 -2.65 0.10; O -1.48 2.79 -0.03; In 0.23 2.95 -1.18; O -2.69 -1.64 0.51; Ga -2.87 -1.05 -1.23; In -1.46 2.41 2.03", "imaginary_wavenumber_cm⁻¹": 90}, "end": {"it_is": "a chloride ion", "its_anions": [{"atom": "Cl", "its_metals_(and_how_many_O_each_has)": "Zn at 2.28 Å (4 O), Zn at 2.66 Å (4 O), In at 2.67 Å (5 O)", "Bader_charge_e": -0.68}]}, "end_over_the_start_eV": {"r²SCAN": 1.65, "HSE06": 1.76, "DD-PBE0": 1.77, "HISS": 1.97, "HSE06, relaxed": 1.76}, "barrier_eV": {"r²SCAN": 2.13, "HSE06": 2.22, "DD-PBE0": 2.22, "HISS": 2.36}, "barrier's_range_across_methods": {"eV": 0.23, "percent_of_their_mean": 10}, "zero-point_change_eV": -0.04, "rates": {"100 °C": {"prefactor_THz": 87.0, "log10_of_the_rate_per_second": {"r²SCAN": -14.8, "HSE06": -16.0, "DD-PBE0": -16.1, "HISS": -18.0}, "range_in_decades": 3.2}, "250 °C": {"prefactor_THz": 76.0, "log10_of_the_rate_per_second": {"r²SCAN": -6.6, "HSE06": -7.5, "DD-PBE0": -7.6, "HISS": -8.9}, "range_in_decades": 2.3}, "400 °C": {"prefactor_THz": 72.0, "log10_of_the_rate_per_second": {"r²SCAN": -2.1, "HSE06": -2.8, "DD-PBE0": -2.8, "HISS": -3.8}, "range_in_decades": 1.8}}, "notes": ["At the saddle, relaxing in HSE06 led to another structure, with a move of 0.6 Å, so that has no value."]}, {"hop": "Cl moves to another place", "its_move_Å": 2.17, "its_metals": {"kept": "In", "lost": "In2Zn", "gained": "In2Ga2"}, "saddles_on_the_way": 1, "film's_change": {"furthest_move": "O by 2.68 Å", "move_over_0.5_Å": "7 O, 1 Cl and 1 In", "bonds_broken": "1 In–O and 1 Ga–O", "bonds_made": "5 In–O, 1 Ga–O and 2 Zn–O"}, "saddle": {"its_unstable_mode_moves_most": "O", "its_anions": [{"atom": "Cl", "its_metals_(and_how_many_O_each_has)": "Ga at 2.61 Å (4 O), Ga at 2.64 Å (4 O), In at 2.78 Å (5 O), In at 2.85 Å (5 O)", "Bader_charge_e": -0.71}], "moving_O's_metals": "Zn at 1.88 Å (4 O), In at 2.02 Å (6 O), In at 2.05 Å (5 O)", "atoms_within_3.5_Å_of_the_moving_O_xyz": "O 0.00 0.00 0.00; Zn -0.84 1.49 -0.78; In 2.00 0.19 -0.24; In -1.34 -1.55 0.15; O -2.35 -0.14 -1.07; O 1.03 2.10 -1.22; Cl 0.23 -1.14 2.49; O 2.10 -0.30 -2.33; O -0.02 -3.20 0.39; O 2.68 -1.71 0.67; O 2.13 2.14 1.34; In 0.43 2.40 2.48", "imaginary_wavenumber_cm⁻¹": 86}, "end": {"it_is": "a chloride ion", "its_anions": [{"atom": "Cl", "its_metals_(and_how_many_O_each_has)": "Ga at 2.49 Å (4 O), Ga at 2.67 Å (4 O), In at 2.72 Å (5 O), In at 2.79 Å (5 O), In at 2.99 Å (5 O)", "Bader_charge_e": -0.7}]}, "end_over_the_start_eV": {"r²SCAN": 1.41, "HSE06": 1.58, "DD-PBE0": 1.6, "HISS": 1.96, "HSE06, relaxed": 1.6}, "barrier_eV": {"r²SCAN": 2.31, "HSE06": 2.36, "DD-PBE0": 2.38, "HISS": 2.63, "HSE06, relaxed": 2.38}, "barrier's_range_across_methods": {"eV": 0.33, "percent_of_their_mean": 14}, "zero-point_change_eV": -0.05, "rates": {"100 °C": {"prefactor_THz": 21.0, "log10_of_the_rate_per_second": {"r²SCAN": -17.8, "HSE06": -18.5, "DD-PBE0": -18.8, "HISS": -22.2, "HSE06, relaxed": -18.8}, "range_in_decades": 4.4}, "250 °C": {"prefactor_THz": 18.0, "log10_of_the_rate_per_second": {"r²SCAN": -9.0, "HSE06": -9.5, "DD-PBE0": -9.7, "HISS": -12.1, "HSE06, relaxed": -9.6}, "range_in_decades": 3.2}, "400 °C": {"prefactor_THz": 17.0, "log10_of_the_rate_per_second": {"r²SCAN": -4.0, "HSE06": -4.4, "DD-PBE0": -4.6, "HISS": -6.5, "HSE06, relaxed": -4.6}, "range_in_decades": 2.5}}}]}], "note_on_the_runs": "A run of rough relaxations has up to four, with the time of all and the steps of the longest.", "run_times": ["rough r²SCAN relaxations of a search, in our DFT code, 6 runs (175 atoms): 268 to 2,587 s each on 4 vCPUs (AMD EPYC, Intel Xeon).", "rough r²SCAN bands, with their saddles and descents, in our DFT code, 42 runs (175 atoms): 292 to 4,799 s each on 4 vCPUs (AMD EPYC, Intel Xeon).", "r²SCAN saddle search and single point, in our DFT code, 2 runs (175 atoms): 290 to 519 s each on 8 vCPUs (AMD EPYC, Intel Xeon).", "single points in HSE06, DD-PBE0, HISS, with the search for lower states, in our DFT code (175 atoms): 1,664 s on 16 vCPUs (Intel Xeon).", "HSE06 saddle search and single point, in our DFT code (175 atoms): 2,425 s on 16 vCPUs (Intel Xeon).", "r²SCAN relaxation and single point, in our DFT code, 2 runs (175 atoms): 378 to 448 s each on 8 vCPUs (Intel Xeon).", "single points in HSE06, DD-PBE0, HISS, with the search for lower states, in our DFT code, 3 runs (175 atoms): 41 to 50 s each on one H100.", "HSE06 relaxation and single point, in our DFT code (175 atoms): 27 s on one H100.", "the whole cell's rough r²SCAN force constants, by finite differences, in our DFT code, 3 runs (175 atoms): 16,010 to 29,963 s each on 4 vCPUs (AMD EPYC, Intel Xeon).", "HSE06 saddle search and single point, in our DFT code (175 atoms): 33 s on one H100.", "HSE06 relaxation and single point, in our DFT code (175 atoms): 825 s on 16 vCPUs (Intel Xeon)."]}